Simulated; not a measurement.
{"property": "local vibrational modes of a defect", "host": "SiGe, ordered as zinc blende (the real alloy is random)", "formula": "SiGe", "defect": "an interstitial Si", "symbol": "Si_i", "charge": "0", "space_group_of_the_host": "F-43m", "series": ["Local modes of an interstitial atom in SiGe, ordered as zinc blende (the real alloy is random)", "Local modes of Si_i in SiGe, ordered as zinc blende (the real alloy is random), by charge", "Local modes of Si_i(0) across hosts"], "method": "Every value is calculated by DFT, and not measured, in the plane-wave PAW program VASP 6.6.1, and is in the meta-GGA r²SCAN unless it's under another method's name. The cell has 64 sites, on the lattice of r²SCAN in our DFT code, with a shifted 2×2×2 k-mesh, a cutoff of 500 eV and the PAW files Ge_d and Si. Each run began with a rough one in PBEsol. The form and spin that it starts from were the lowest at this charge in HSE06, in a search of many sites, shapes and spins in our DFT code, in which this charge is stable for some Fermi levels. That leaves out states whose carrier spreads into the host's bands. Such a search misses a lower form in about 4% of cases. r²SCAN relaxed that start, and moved the light atom (Si#1) by ±0.02 Å along three axes. The other force constants began as the perfect supercell's in r²SCAN, with guessed springs for new bonds. Those that a local mode needs were then calculated, by further moves along it, until at least 95% of it lay along calculated moves. That analysis is by our own code. To compare methods, r²SCAN, the screened hybrid HSE06 and the GGAs PBEsol and RPBE were each set to relax the defect in a cell of 64 sites with one k-point, and to move it there along the highest of those modes, up to three (only the highest of a degenerate set), allowing for a small change in their shape. All keep that one lattice. Each method's own would change its values. There is no dispersion term, spin–orbit coupling, temperature or zero-point expansion of the lattice.", "lab_check": "For modes of heavier atoms, r²SCAN passed a check against 45 measured lines in semiconductors, with none in an oxide. It found no mode for one. Its harmonic values of the rest were 2.0% off on average and 9% at worst, and its changes between defects in one host were 8% off, with the right sign in 269 of the 270 that were over 3%. HSE06 was about 2% off, and PBEsol and RPBE 3 to 4% too low. Over both H and heavier atoms, 45 isotope shifts were 4.6% off. Most of the measured lines were read in abstracts, reviews and tables, and no mode in a gap of the host's bands was among them.", "known_error": "No larger cell was tried in this host. In silicon, a cell of this size with this k-mesh mostly gave wavenumbers up to 3% lower than one of 216 sites, and another structure for H beside Pt or Ag. Harder PAW files at 950 eV changed 115 defects' modes by 0.5% on average and 7% at most. Moving every atom changed three defects' by at most 0.2%. A mode near a band's edge can count as local in one cell and not in another, and one can be missed if it's weakly localised, above all in a gap, or if it lies mostly on a displaced neighbour. Under 1,000 cm⁻¹ HSE06's values, which come from its forces, are now and then rough. ", "definitions": "A local mode here lies outside the perfect crystal's phonon bands (over 1% above their top, or in a gap and 2.5% clear of them), and has at least 30% of its kinetic energy on the light atoms and their neighbours. The defect's other atoms may have modes of their own, which are given apart, and only where they were calculated and lie over 2% above the bands. The point group is that of the atoms within about 3 Å of the defect, to 0.05 Å. Modes that it makes degenerate are given as one, at their mean, since the cell's shape and its k-points can split them, and can lower the point group too. Wavenumbers are harmonic unless they're called anharmonic, and are for each element's commonest isotope. Whether a mode shows in infrared absorption or Raman scattering isn't calculated. A light atom's force constants and own wavenumbers are with every other atom held, along its three principal axes, and aren't lines of a spectrum. Its quartiles are those of the wavenumbers among which its kinetic energy along that axis is shared once all atoms move. Inside the host's bands these are rough, since they rest mostly on the perfect crystal's force constants, and are no sharp lines. A small v is a vacancy.", "notes": ["The perfect host's force constants were calculated with the PAW file Ge_d_GW in place of Ge_d."], "structure_in_r²SCAN": {"shape": "One Ge lies between the sites, with 2 Ge at 2.43 to 2.61 Å and 5 Si at 2.47 to 2.90 Å. One Si lies on a 4-fold site of Ge, with 4 Si at 2.35 to 2.50 Å and 1 Ge at 2.55 Å. One Si lies between the sites, with 3 Ge at 2.38 to 2.57 Å and 4 Si at 2.50 to 2.92 Å. A 4-fold site of Si is empty, 1.49 Å from the Ge, 2.57 Å from the Si and 1.44 Å from the Si.", "point_group": "C1", "atoms_Å": {"Si#1": "0.000 0.000 0.000", "Si#2": "1.284 1.493 1.275", "Si#3": "1.271 -1.300 -1.493", "Si#4": "-1.511 -1.313 1.270", "Si#5": "-0.631 2.309 -0.709", "Ge#6": "-2.385 0.565 -0.711", "Ge#7": "-2.985 -0.019 -2.989", "Ge#8": "-0.057 2.905 -2.936"}, "largest_force_left_eV/Å": 0.005}, "electrons_in_r²SCAN": {"net_spin_μB": 0, "least_gap_within_one_spin_at_the_k_point_eV": 1.0, "energies_of_other_net_spins_above_it_unrelaxed_with_64_sites_and_one_k_point_eV": {"2 μB": 1.13}}, "top_of_the_host's_phonon_bands_in_r²SCAN": "416 cm⁻¹, from the force constants of a perfect cell of 216 sites.", "local_modes": [{"r²SCAN_wavenumber_cm⁻¹": 473, "degeneracy": 1, "lies": "14% above the host's phonon bands", "shares_of_its_kinetic_energy": {"Si#1": 0.49, "Si#3": 0.3, "Si#2": 0.15}, "moves_for_a_longest_of_1": {"Si#1": "-0.23 0.68 0.69", "Si#2": "-0.22 -0.37 -0.35", "Si#3": "0.35 -0.41 -0.56", "Si#4": "0.11 -0.03 -0.14", "Si#5": "0.08 -0.11 0.08"}, "changes_of_bonds_with_those_moves": {"Si#1–Si#2": -1.23, "Si#1–Si#3": 1.71, "Si#1–Si#4": -0.27, "Si#1–Si#5": -0.64, "Si#1–Ge#6": -0.19}, "direction_of_Si#1's_move": "13° from a ⟨110⟩ direction", "isotopes_in_r²SCAN": [{"change": "³⁰Si in place of ²⁸Si at Si#1", "wavenumber_cm⁻¹": 465, "shift_cm⁻¹": -7.8}], "by_method_with_64_sites_and_one_k_point_cm⁻¹": {"r²SCAN": 483, "HSE06": 490, "PBEsol": 476, "RPBE": 484}, "methods'_range_as_%_of_their_mean": 3.0}, {"r²SCAN_wavenumber_cm⁻¹": 458, "degeneracy": 1, "lies": "10% above the host's phonon bands", "shares_of_its_kinetic_energy": {"Si#1": 0.47, "Si#4": 0.24, "Si#2": 0.18, "Si#3": 0.07}, "moves_for_a_longest_of_1": {"Si#1": "0.85 0.49 -0.19", "Si#2": "-0.39 -0.38 -0.28", "Si#3": "-0.27 0.05 0.25", "Si#4": "-0.44 -0.40 0.38", "Si#5": "0.04 -0.05 0.10", "Ge#6": "-0.03 0.03 -0.04"}, "changes_of_bonds_with_those_moves": {"Si#1–Si#2": -1.28, "Si#1–Si#3": -0.64, "Si#1–Si#4": 1.63, "Si#1–Si#5": -0.37, "Si#1–Ge#6": 0.68}, "direction_of_Si#1's_move": "18° from a ⟨110⟩ direction", "isotopes_in_r²SCAN": [{"change": "³⁰Si in place of ²⁸Si at Si#1", "wavenumber_cm⁻¹": 451, "shift_cm⁻¹": -7.2}], "by_method_with_64_sites_and_one_k_point_cm⁻¹": {"r²SCAN": 445, "HSE06": 454, "PBEsol": 434, "RPBE": 445}, "methods'_range_as_%_of_their_mean": 4.6}, {"r²SCAN_wavenumber_cm⁻¹": 310, "degeneracy": 1, "lies": "in the gap between the host's phonon bands, from 244 to 345 cm⁻¹", "shares_of_its_kinetic_energy": {"Si#5": 0.38, "Si#1": 0.23, "Si#3": 0.14, "Si#4": 0.03, "Ge#6": 0.03, "Ge#8": 0.02}, "moves_for_a_longest_of_1": {"Si#1": "0.50 -0.52 0.29", "Si#2": "0.13 0.03 0.11", "Si#3": "0.38 -0.37 -0.32", "Si#4": "-0.01 -0.23 0.19", "Si#5": "-0.72 0.60 0.34", "Ge#6": "-0.14 0.08 -0.05", "Ge#8": "0.07 0.03 -0.12"}, "changes_of_bonds_with_those_moves": {"Si#1–Si#3": 0.24, "Si#1–Si#4": 0.11, "Si#1–Si#5": 1.33, "Si#1–Ge#6": 0.84}, "direction_of_Si#1's_move": "13° from a ⟨111⟩ direction", "isotopes_in_r²SCAN": [{"change": "³⁰Si in place of ²⁸Si at Si#1", "wavenumber_cm⁻¹": 308, "shift_cm⁻¹": -2.5}, {"change": "³⁰Si in place of ²⁸Si at Si#5", "wavenumber_cm⁻¹": 307, "shift_cm⁻¹": -3.9}], "by_method_with_64_sites_and_one_k_point_cm⁻¹": {"r²SCAN": 310, "HSE06": 313, "PBEsol": 300, "RPBE": 305}, "methods'_range_as_%_of_their_mean": 4.3}, {"r²SCAN_wavenumber_cm⁻¹": 280, "degeneracy": 1, "lies": "in the gap between the host's phonon bands, from 244 to 345 cm⁻¹", "motion": "It's mostly a motion of other atoms, with under a tenth of its kinetic energy on Si#1.", "shares_of_its_kinetic_energy": {"Si#5": 0.35, "Ge#6": 0.27, "Ge#8": 0.06, "Ge#7": 0.06, "Si#2": 0.04, "Si#1": 0.02}, "moves_for_a_longest_of_1": {"Si#1": "0.21 0.05 0.14", "Si#2": "0.23 0.14 0.22", "Si#3": "0.04 0.00 0.06", "Si#4": "0.07 0.09 -0.07", "Si#5": "0.75 0.02 0.66", "Ge#6": "-0.29 -0.31 -0.33", "Ge#7": "0.04 0.06 0.24", "Ge#8": "0.08 0.11 -0.22"}, "changes_of_bonds_with_those_moves": {"Si#1–Si#2": 0.11, "Si#1–Si#5": -0.31, "Si#1–Ge#6": 0.52}, "isotopes_in_r²SCAN": [{"change": "³⁰Si in place of ²⁸Si at Si#1", "wavenumber_cm⁻¹": 280, "shift_cm⁻¹": -0.2}]}], "light_atoms_in_r²SCAN": [{"atom": "Si#1", "neighbours_Å": {"Si#2": 2.346, "Si#3": 2.353, "Si#4": 2.371, "Si#5": 2.496, "Ge#6": 2.552}, "principal_axes": [{"axis": "-0.40 0.65 0.64", "force_constant_eV/Å²": 13.8, "own_wavenumber_cm⁻¹": 366, "quartiles_cm⁻¹": [210, 400, 470]}, {"axis": "0.84 0.55 -0.04", "force_constant_eV/Å²": 12.7, "own_wavenumber_cm⁻¹": 352, "quartiles_cm⁻¹": [200, 360, 460]}, {"axis": "-0.38 0.52 -0.77", "force_constant_eV/Å²": 8.35, "own_wavenumber_cm⁻¹": 285, "quartiles_cm⁻¹": [210, 240, 350]}]}], "bonds_by_method_with_64_sites_and_one_k_point_Å": {"mean from Si#1 to Si#2, Si#3 and Si#4": {"r²SCAN": 2.363, "HSE06": 2.362, "PBEsol": 2.369, "RPBE": 2.361}}, "host_crystal": {"primitive_cell_Å": ["2.7734 -2.7734 0.0000", "-2.7734 0.0000 -2.7734", "2.7734 2.7734 0.0000"], "supercell_matrices": {"64 sites": [[2, 4, 2], [2, 0, 2], [2, 0, -2]]}}, "run_times": ["r²SCAN relaxation, force constants and local modes, in VASP, in the small cell, on a 2×2×2 k-mesh (65 atoms): 5,451 s on 32 vCPUs (Intel Xeon).", "r²SCAN relaxation and displacements, in VASP, in the small cell (65 atoms): 1,106 s on 16 vCPUs (AMD EPYC).", "HSE06 relaxation and displacements, in VASP, in the small cell (65 atoms): 1,726 s on 32 vCPUs (Intel Xeon).", "PBEsol relaxation and displacements, in VASP, in the small cell (65 atoms): 326 s on 16 vCPUs (AMD EPYC).", "RPBE relaxation and displacements, in VASP, in the small cell (65 atoms): 500 s on 16 vCPUs (AMD EPYC).", "r²SCAN single point at another spin, in VASP, in the small cell (65 atoms): 146 s on 16 vCPUs (AMD EPYC)."]}